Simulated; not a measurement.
{"reaction": "SiCl(CH3)3 + CH3 → Si(CH3)3 + CH3Cl", "what": "Abstraction in the gas: CH3 takes Cl from Si.", "about": "One reaction of two uncharged molecules in the gas. The first is a precursor for atomic layer or chemical vapour deposition, a fragment of one or the product of its earlier exchanges, and the other a co-reactant, etchant, by-product or radical that it may meet. Such reactions run where doses overlap, and are only analogues of those on a surface. The reaction was listed by rule, so the same pair may react faster in another way, and its molecules may never have been made. Each is taken as a monomer, though some, such as BH3 and many of Al's, dimerise. Formulas show which atoms are joined, and no multiple bonds.", "method": {"program": "PySCF 2.15.1, in Gaussian basis sets with density fitting. Elements beyond Kr have scalar-relativistic core potentials, and lighter ones no relativity.", "search": "The learned potential OrbMol-v2 searched each molecule's shapes, conformers and spins. It sought the path from random guesses with the bonds half made, and by drawing the free molecules together, and followed each saddle down on both sides. Isomers of one complex are taken to interconvert freely.", "structures": "The lowest few forms of each molecule and the lowest path's saddles were relaxed in ωB97X-D3(BJ), in def2-TZVP with def2-SVP on C and H. So were that path's intermediates, and the reactants' complex and the deepest one where the potential binds them by over 34 kJ/mol, in one whole spin. That functional also gave the harmonic vibrations (by finite differences), the dipoles, the Mayer bond orders and the Hirshfeld charges, whose free atoms are spherical, spin-restricted Hartree–Fock ones.", "energies": "Single points on those structures in def2-TZVPD, with no counterpoise correction. ωB97M-V is the main method, and each molecule has the spin that is lowest in it. Open shells are unrestricted, and so is a singlet saddle, pair's complex or molecule with a partly filled d shell, where ωB97X-D3(BJ) finds that lower. Those states were tested for stability only in that functional, from which the others start. The d⁰ molecules of Cr, Ru and Os were tested too, unless a doubt says otherwise, but are taken as open shells only where all four functionals prefer that by 8 kJ/mol or more, since exact exchange favours it. Other singlet molecules are restricted and untested. r²SCAN has no exact exchange, and usually puts barriers too low. Spin–orbit coupling is left out, but for the levels of free O, OH and halogen atoms, which are from separate first-order PBE0 runs in our DFT code.", "CCSD(T)": "On restricted Hartree–Fock orbitals with a frozen core, in def2-TZVPP, plus MP2's change on going to def2-QZVPP. It isn't extrapolated to a complete basis. Transition metals' outer s and p shells, and the d shells of Ga to Br and In to I, are correlated in these valence bases with no counterpoise correction, which overbinds their saddles and complexes (by up to 26 kJ/mol, or 39%, in a few tests in MP2).", "thermal_terms": "Ideal gases at 1 bar, of rigid rotors with unscaled harmonic vibrations, each in one conformer. The entropy of modes under about 100 cm⁻¹ is damped by Grimme's formula. All the methods share these terms.", "rates": "Transition-state theory from the free reactants over each saddle, with Eckart's tunnelling. That is in series with their meeting, as hard spheres 5 Å across, and with the products' parting, by detailed balance with such a meeting (or for a single product, with its falling apart at kT/h). They're forward rates, in the limit of high pressure, with any complex in a steady state. An error of 10 kJ/mol changes one eightfold at 300 °C. The shared entropies' error can be tenfold too, and isn't in the spread."}, "known_errors": ["Against measurements on small molecules, ωB97M-V missed three of our five marks. Its reaction enthalpies are off by 7 kJ/mol on average (8%) in 27 cases with no transition metal, which passed, and by 20 (24%) in 14 with one, which missed. Its 16 rates of abstraction are off threefold on average, which passed. Its 12 other rates are off twentyfold, and their changes between like cases by 106%, which missed. The worst are its only two of transition metals: Ti(NMe2)4 with NH3 is ten million times too slow, for no known reason, and Fe(CO)4 with H2, which changes spin, 20,000 times too fast. Its 20 activation energies are off by 7 kJ/mol (42%), which missed. In that order CCSD(T), which lacks that Ti case, is off by 6%, 16%, elevenfold, eightfold and 21%. Four more cases have no calculated rate. Nearly all the rates are of silanes and germanes, and none is of Mo, W, Ru, Rh or Ir, nor of an exchange between centres, a silylation, an addition to an oxo or a transfer of O.", "In 47 random cases with a rate, most of them small, a separate search from other random starts gave one over ten times higher in 1 (2%), by 300,000 times, and over ten times lower in 2.", "DFT refines only the potential's lowest saddle for a stage, unless that fails. "], "molecules": {"SiCl(CH3)3": {"spin": "singlet", "reacting_bonds": ["Si–Cl 2.08 Å, order 1.09"], "charges_e": ["Si +0.39"], "dipole_D": 2.32, "symmetry_number": 3}, "CH3": {"spin": "doublet", "dipole_D": 0.0, "symmetry_number": 6}, "Si(CH3)3": {"spin": "doublet", "dipole_D": 0.75, "symmetry_number": 3}, "CH3Cl": {"spin": "singlet", "reacting_bonds": ["C–Cl 1.77 Å, order 0.97"], "charges_e": ["C -0.08"], "dipole_D": 1.95, "symmetry_number": 3}}, "reaction_enthalpy_at_298_K_kJ_mol": {"ωB97M-V": 148.6, "PW6B95-D3(BJ)": 135.3, "PBE0-D3(BJ)": 133.3, "r²SCAN-D4": 147.6, "CCSD(T)": 145.6, "range": "15.3 kJ/mol, 11% of their mean size", "signs": "agree"}, "of_which_zero_point_kJ_mol": 14.4, "reaction_entropy_at_298_K_J_mol_K": 13.6, "ωB97M-V_reaction_free_energy_at_1_bar_kJ_mol": {"100 °C": 143.6, "200 °C": 142.9, "300 °C": 142.4, "400 °C": 142.1}, "paths": [{"whole_spin": "doublet", "tries": 144, "path": "The lowest found. A lower one may exist.", "stages": [{"saddle_between": "the reactants' complex and the products' complex, by descents on the potential, whose saddle is like this one", "imaginary_mode_cm-1": "358i", "enthalpy_over_the_free_reactants_at_298_K_kJ_mol": {"ωB97M-V": 167.4, "PW6B95-D3(BJ)": 147.1, "PBE0-D3(BJ)": 142.4, "r²SCAN-D4": 145.9, "CCSD(T)": 167.9, "range": "25.5 kJ/mol, 17% of their mean size", "signs": "agree"}, "of_which_zero_point_kJ_mol": 11.5, "entropy_at_298_K_J_mol_K": -117.1, "parting": ["Si–Cl 2.58 Å, order 0.53"], "forming": ["C–Cl 1.92 Å, order 0.70"], "charge_on_the_first_reactants_atoms_e": -0.04, "spin_on_them": 0.71, "structure_Å": "C 0.00 0.00 0.00; H -0.18 -1.08 -0.11; H -0.92 0.53 -0.30; H 0.81 0.29 -0.70; Si 0.47 0.42 1.76; C 1.98 -0.53 2.31; H 1.82 -1.61 2.22; H 2.23 -0.31 3.36; H 2.86 -0.26 1.69; C 0.70 2.27 1.98; H 1.53 2.63 1.35; H -0.21 2.82 1.70; H 0.94 2.51 3.03; Cl -1.49 -0.30 3.28; C -2.95 -0.84 4.42; H -2.68 -0.54 5.44; H -3.04 -1.92 4.32; H -3.84 -0.32 4.06"}]}], "rates": {"°C": [100, 200, 300, 400], "log10_rate_constant_cm3_per_molecule_and_s": {"ωB97M-V": [-36.1, -31.1, -27.9, -25.6], "PW6B95-D3(BJ)": [-33.2, -28.9, -26.0, -24.0], "PBE0-D3(BJ)": [-32.6, -28.4, -25.6, -23.7], "r²SCAN-D4": [-33.1, -28.8, -25.9, -24.0], "CCSD(T)": [-36.2, -31.2, -27.9, -25.7], "range": [3.6, 2.8, 2.3, 2.0]}, "ωB97M-V_log10_chance_per_collision": [-26.9, -22.0, -18.8, -16.5], "ωB97M-V_limited_at_300_°C_by": "a saddle", "ωB97M-V_tunnelling_factor_at_the_highest_saddle": [1.1, 1.1, 1.0, 1.0]}, "run_times": ["search over shapes, conformers and spins, with the learned potential OrbMol-v2, 4 runs (4 to 14 atoms): 13 to 29 s each on 4 vCPUs (AMD EPYC, Intel Xeon).", "ωB97X-D3(BJ) relaxations and vibrations, and single points in four functionals, in PySCF (14 atoms): 279 s on 8 vCPUs (Intel Xeon).", "ωB97X-D3(BJ) relaxations and vibrations, and single points in four functionals, in PySCF, 3 runs (4 to 13 atoms): 17 to 464 s each on 4 vCPUs (AMD EPYC).", "search for a reaction's path, with the learned potential OrbMol-v2, 2 runs (18 atoms): 323 to 508 s each on 16 vCPUs (AMD EPYC, Intel Xeon).", "ωB97X-D3(BJ) saddle search and vibrations, and single points in four functionals, in PySCF (18 atoms): 562 s on 8 vCPUs (AMD EPYC).", "CCSD(T) in a triple-zeta basis, and MP2 in that and a quadruple-zeta one, in PySCF (18 atoms): 6,906 s on 32 vCPUs (Intel Xeon).", "CCSD(T) in a triple-zeta basis, and MP2 in that and a quadruple-zeta one, in PySCF, 2 runs (13 to 14 atoms): 504 to 1,891 s each on 16 vCPUs (AMD EPYC).", "CCSD(T) in a triple-zeta basis, and MP2 in that and a quadruple-zeta one, in PySCF, 2 runs (4 to 5 atoms): 11 to 18 s each on 4 vCPUs (AMD EPYC)."]}